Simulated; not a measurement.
{"property": "ideal tensile strength", "host": "NaCl", "host_structure": "rock-salt", "load": "tension along [1 0 0]", "series": ["Ideal strengths of rock-salt NaCl", "The ideal strength of rock-salt crystals in tension along [1 0 0]"], "definition": "The crystal is stretched along [1 0 0], which is z, with its atoms and the other five stresses relaxed. The x axis is along [0 1 0]. The ideal strength is the first peak of the true stress against the engineering strain, along a path that keeps the cell's periodicity and the symmetry that the load leaves. It is an upper bound for a crystal with no defects, and real ones usually fail far below it.", "method": "r²SCAN, PBEsol and RPBE each relaxed the crystal and followed its own path, in VASP 6.6.1 (a patched build), in a cell of 2 atoms with 512 k-points and Gaussian smearing of 0.07 eV. All values are from plane waves to 600 eV and the PAW datasets Na_pv and Cl_h. Stresses were corrected for the basis's Pulay stress. An optimiser of ours relaxed whatever the load's symmetry leaves free, until what was left should change the stress by about 1% or 0.02 GPa, though a point, even the peak, can be some 6% high where the crystal is about to give way. The highest point was then nudged, within that symmetry, and relaxed again more tightly. A fall of under 2% or 0.03 GPa isn't counted as a peak. The peak is the highest calculated point, so its strain can be off by half a step, and its stress can be about 2% low. HSE06 is a single point at r²SCAN's peak, on 125 k-points. Its stress is the slope of its energy along that path, with r²SCAN's change to the finer mesh added, so it only estimates its own peak. The runs had no spin. r²SCAN's path was tested near its highest stress, and further back if it was unstable there. The test took the phonons by finite displacements (Phonopy), at the 16 wavevectors of a supercell of 32 atoms with 16 k-points, and long waves in every direction from the elastic constants under that stress. It misses instabilities at other wavevectors, and any that has healed by that strain. Wavevectors are in the conventional cell's reciprocal vectors. A long wave's stiffness isn't given where a phonon at Γ is imaginary. Gaps are those on the k-mesh. There is no spin–orbit coupling, zero-point motion or temperature.", "known_errors": "On the cases calculated so far, the main method missed its check against published measurements, most of them taken from abstracts or at second hand: the limit in tension should be at least the strength of the best whiskers, nanowires and sheets, and was 2.4 times that at the median of 31 axes. But it was over 10% below in 5, mostly fcc metals along [1 1 0], whose measurements are themselves doubtful. Over all, the order was right in 84% of the pairs whose measurements differ by over 30%. In a sample of cases, a finer k-mesh with less smearing moved most peaks by under 1%, but several metals' by up to 7%. Where a curve pauses, the mesh can also decide whether that pause counts as the first peak, and so change the value severalfold. Single points in a second code, our DFT code, on the same structures gave most peak stresses within 2%, and all over 1 GPa within 6%. Where PBEsol's peak was estimated in the same way as HSE06's, as a test, it missed that functional's own by 1% at the median, but by over 10% in a few cases.", "peak_stress_GPa": {"r2SCAN": 3.23, "PBEsol": 2.83, "RPBE": 1.62, "HSE06": 2.55}, "agreement": "The methods span 1.61 GPa, or 63% of their mean size.", "strain_at_the_peak_percent": {"r2SCAN": 16.2, "PBEsol": 15.0, "RPBE": 14.4}, "how_the_path_ends": {"r2SCAN, PBEsol and RPBE": "The stress passes through a smooth peak."}, "earlier_instability": "In r²SCAN the path becomes unstable at about 10.2% strain and 2.95 GPa, which is 91% of its highest stress, by a soft phonon at Γ. Beyond that the crystal would leave this path. It may fail there, or turn into a less symmetric form that carries more, which wasn't followed.", "peak_stress_over_modulus_under_this_load_r2SCAN": 0.058, "unstrained_crystal": {"space_group": "Fm-3m (225)", "conventional_cell_to_which_the_indices_refer": {"r2SCAN": {"a_ang": 5.597}, "PBEsol": {"a_ang": 5.61}, "RPBE": {"a_ang": 5.849}}, "modulus_under_this_load_from_the_elastic_constants_r2SCAN_GPa": 56, "the_same_from_a_parabola_through_the_path's_first_three_points_r2SCAN_GPa": 53, "structure_r2SCAN": {"cell_ang": [[2.799, 2.799, 0.0], [0.0, 2.799, 2.799], [2.799, 0.0, 2.799]], "atoms_ang": ["Na 0.000 0.000 0.000", "Cl 2.799 2.799 2.799"]}}, "path_r2SCAN": {"columns": ["strain_percent", "stress_GPa", "energy_meV_per_atom", "volume_change_percent", "strain_along_x_percent", "strain_along_y_percent", "the_Na–Cl_bond_that_stretches_most_ang", "gap_eV"], "rows": ["0.0 | 0.0 | 0.0 | 0.0 | 0.0 | 0.0 | 2.799 | 6.02", "1.0 | 0.5 | 0.4 | 0.7 | -0.2 | -0.2 | 2.827 | 5.98", "2.5 | 1.18 | 2.3 | 1.7 | -0.4 | -0.4 | 2.869 | 5.94", "5.0 | 2.03 | 8.1 | 3.5 | -0.7 | -0.7 | 2.939 | 5.85", "7.5 | 2.6 | 16.1 | 5.3 | -1.0 | -1.0 | 3.009 | 5.78", "8.1 | 2.7 | 18.3 | 5.8 | -1.1 | -1.1 | 3.026 | 5.76", "8.8 | 2.79 | 20.7 | 6.3 | -1.1 | -1.1 | 3.043 | 5.74", "9.4 | 2.86 | 23.1 | 6.8 | -1.2 | -1.2 | 3.061 | 5.72", "10.0 | 2.93 | 25.5 | 7.2 | -1.3 | -1.3 | 3.078 | 5.71", "10.6 | 3.0 | 28.1 | 7.7 | -1.3 | -1.3 | 3.096 | 5.69", "11.2 | 3.06 | 30.7 | 8.2 | -1.4 | -1.4 | 3.113 | 5.68", "11.9 | 3.11 | 33.3 | 8.6 | -1.5 | -1.5 | 3.131 | 5.66", "12.5 | 3.15 | 35.9 | 9.1 | -1.5 | -1.5 | 3.148 | 5.65", "13.1 | 3.19 | 38.6 | 9.6 | -1.6 | -1.6 | 3.166 | 5.64", "13.8 | 3.19 | 41.3 | 10.1 | -1.6 | -1.6 | 3.183 | 5.62", "14.4 | 3.19 | 43.9 | 10.6 | -1.7 | -1.7 | 3.201 | 5.61", "15.0 | 3.21 | 46.6 | 11.0 | -1.7 | -1.7 | 3.218 | 5.6", "15.6 | 3.22 | 49.3 | 11.5 | -1.8 | -1.8 | 3.236 | 5.59", "16.2 | 3.23 | 52.0 | 12.0 | -1.8 | -1.8 | 3.253 | 5.58", "17.5 | 3.22 | 57.4 | 12.9 | -2.0 | -2.0 | 3.288 | 5.56", "20.0 | 3.14 | 68.0 | 15.0 | -2.1 | -2.1 | 3.358 | 5.52"]}, "tests_of_stability_r2SCAN": {"columns": ["strain_percent", "lowest_phonon", "stiffness_of_the_softest_long_wave_GPa"], "rows": ["9.4 | 1.17 THz at Γ | 8.4", "10.0 | 0.42 THz at Γ | 7.5", "10.6 | 0.74i THz at Γ | –", "11.2 | 1.04i THz at Γ | –", "11.9 | 1.30i THz at Γ | –"]}, "path_PBEsol_strain_percent_and_stress_GPa": "0.0 0.0; 1.0 0.48; 2.5 1.08; 5.0 1.82; 7.5 2.31; 10.0 2.61; 10.6 2.67; 11.2 2.71; 11.9 2.74; 12.5 2.78; 13.1 2.8; 13.8 2.82; 14.4 2.82; 15.0 2.83; 17.5 2.81; 20.0 2.74", "path_RPBE_strain_percent_and_stress_GPa": "0.0 0.0; 1.0 0.29; 2.5 0.65; 5.0 1.09; 7.5 1.37; 8.1 1.42; 8.8 1.46; 9.4 1.5; 10.0 1.53; 10.6 1.55; 11.2 1.58; 11.9 1.59; 12.5 1.6; 13.1 1.61; 13.8 1.62; 14.4 1.62; 15.0 1.61; 17.5 1.58", "at_the_highest_stress_r2SCAN": {"space_group": "I4/mmm (139)", "stresses_xx_yy_zz_yz_xz_xy_GPa_tension_positive": [0.0, 0.0, 3.23, 0.0, 0.0, 0.0], "bonds_in_the_cell_with_their_lengths_unstrained_and_here_ang": ["2 Na–Cl: 2.80 to 3.25", "4 Na–Cl: 2.80 to 2.75"], "structure": {"cell_ang": [[2.747, 2.747, 0.0], [0.0, 2.747, 3.253], [2.747, 0.0, 3.253]], "atoms_ang": ["Na 0.000 0.000 0.000", "Cl 2.747 2.747 3.253"]}}, "gaps_there_on_HSE06's_mesh_eV": {"HSE06": 6.15, "r2SCAN": 5.58}, "run_times": ["r²SCAN relaxation of the crystal, in VASP (2 atoms): 82 s on 16 vCPUs (AMD EPYC).", "r²SCAN relaxations along the path, in VASP (2 atoms): 489 s on 16 vCPUs (AMD EPYC).", "HSE06 single point at the peak, in VASP (2 atoms): 59 s on 32 vCPUs (AMD EPYC).", "r²SCAN single point at the peak, in VASP (2 atoms): 24 s on 16 vCPUs (AMD EPYC).", "r²SCAN phonons and stiffness of the unstrained crystal, in VASP (32 atoms): 455 s on 32 vCPUs (Intel Xeon).", "r²SCAN phonons and stiffness of the strained crystal, in VASP, 5 runs (32 atoms): 366 to 649 s each on 32 vCPUs (AMD EPYC, Intel Xeon).", "PBEsol relaxation of the crystal, in VASP (2 atoms): 8 s on 16 vCPUs (AMD EPYC).", "PBEsol relaxations along the path, in VASP (2 atoms): 102 s on 16 vCPUs (Intel Xeon).", "RPBE relaxation of the crystal, in VASP (2 atoms): 15 s on 16 vCPUs (AMD EPYC).", "RPBE relaxations along the path, in VASP (2 atoms): 127 s on 16 vCPUs (Intel Xeon)."]}